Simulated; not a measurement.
{"material": "ZrN", "structure_type": "rock salt", "space_group": "Fm-3m (225)", "method": "Plane-wave PAW DFT, on a perfect, fully ordered crystal. r²SCAN, PBEsol and RPBE each relaxed it at 0 K within its space group, and searched its primitive cell for a lower electronic or magnetic state. Each keeps its own lattice. The main method is r²SCAN, whose lattice and moments any further method takes, with no such search. Spin–orbit coupling is left out unless it's named. The values are thermal means at 295 K over the interpolated bands' Fermi surface, of both spins. ρλ is the resistivity times the mean free path if every state has the same path, and at equal specularity and reflection a lower one usually means that walls and grain boundaries cost less. Its mean is that of the mean conductivity. The ballistic conductance is per area of the named plane. Sheets are counted in the double-zone scheme where the space group sticks bands together. These values have no lab check of their own.", "conventional_cell_by_method": {"r²SCAN": {"a_A": 4.5859}, "PBEsol": {"a_A": 4.5524}, "RPBE": {"a_A": 4.6188}}, "primitive_cell_in_r²SCAN": {"vectors_A": [[0.0, 2.2929, 2.2929], [2.2929, 0.0, 2.2929], [2.2929, 2.2929, 0.0]], "fractional_sites": [["Zr", 0.0, 0.0, 0.0], ["N", 0.5, 0.5, 0.5]]}, "doubts": ["Some of these results are doubtful; see the notes after them."], "by_method": {"r²SCAN": {"rho_lambda_1e-16_ohm_m2": 6.68, "ballistic_conductance_1e15_S_m2": {"(001)": 1.06, "(110)": 1.14, "(111)": 1.17, "mean over all planes": 1.12}, "area_of_both_spins_per_A2": 45.7, "mean_speed_1e5_m_s": 10.8, "states_per_eV_and_atom": 0.324}, "PBEsol": {"rho_lambda_1e-16_ohm_m2": 6.58, "ballistic_conductance_1e15_S_m2": {"(001)": 1.07, "(110)": 1.15, "(111)": 1.19, "mean over all planes": 1.14}, "area_of_both_spins_per_A2": 46.4, "mean_speed_1e5_m_s": 10.7, "states_per_eV_and_atom": 0.325}, "RPBE": {"rho_lambda_1e-16_ohm_m2": 6.78, "ballistic_conductance_1e15_S_m2": {"(001)": 1.04, "(110)": 1.12, "(111)": 1.15, "mean over all planes": 1.11}, "area_of_both_spins_per_A2": 45.1, "mean_speed_1e5_m_s": 10.2, "states_per_eV_and_atom": 0.345}, "r²SCAN with spin–orbit coupling": {"rho_lambda_1e-16_ohm_m2": 6.72, "ballistic_conductance_1e15_S_m2": {"(001)": 1.05, "(110)": 1.13, "(111)": 1.16, "mean over all planes": 1.12}, "area_of_both_spins_per_A2": 45.5, "mean_speed_1e5_m_s": 10.8, "states_per_eV_and_atom": 0.324}, "LAK": {"rho_lambda_1e-16_ohm_m2": 6.69, "ballistic_conductance_1e15_S_m2": {"(001)": 1.06, "(110)": 1.13, "(111)": 1.16, "mean over all planes": 1.12}, "area_of_both_spins_per_A2": 45.7, "mean_speed_1e5_m_s": 10.8, "states_per_eV_and_atom": 0.324}, "TASK": {"rho_lambda_1e-16_ohm_m2": 6.69, "ballistic_conductance_1e15_S_m2": {"(001)": 1.06, "(110)": 1.13, "(111)": 1.16, "mean over all planes": 1.12}, "area_of_both_spins_per_A2": 45.7, "mean_speed_1e5_m_s": 11.4, "states_per_eV_and_atom": 0.308}, "HSE06": {"rho_lambda_1e-16_ohm_m2": 6.73, "ballistic_conductance_1e15_S_m2": {"(001)": 1.05, "(110)": 1.13, "(111)": 1.16, "mean over all planes": 1.11}, "area_of_both_spins_per_A2": 45.4, "mean_speed_1e5_m_s": 12.2, "states_per_eV_and_atom": 0.287}}, "mean_rho_lambda": {"range_across_methods_as_percent_of_their_mean": 2.9, "over_copper's_in_the_same_functional": {"r²SCAN": 1.02, "PBEsol": 1.01, "RPBE": 0.979, "r²SCAN with spin–orbit coupling": 1.02, "LAK": 1.02, "TASK": 1.02, "HSE06": 1.02}}, "sheets_in_r²SCAN_at_0_K_with_at_least_1_percent_of_the_area": [{"copies": 1, "form": "open", "percent_of_the_area": 91.0, "mean_speed_1e5_m_s": 11.2}, {"copies": 1, "form": "closed, around electrons", "percent_of_the_area": 6.2, "mean_speed_1e5_m_s": 6.96}, {"copies": 1, "form": "closed, around electrons", "percent_of_the_area": 2.7, "mean_speed_1e5_m_s": 5.8}], "percent_of_the_projected_states_within_0.1_eV_of_the_Fermi_level_in_r²SCAN": {"Zr s": 1, "Zr d": 81, "N s": 1, "N p": 18}, "notes_on_the_results": {"doubts": ["In r²SCAN, RPBE and r²SCAN with spin–orbit coupling the program warned that its phonons hadn't converged with their meshes."]}, "run_times": ["r²SCAN relaxation of the crystal, with a search for lower electronic states, in the DFT code (2 atoms): 18 s on 16 vCPUs (AMD EPYC).", "PBEsol relaxation of the crystal, with a search for lower electronic states, in the DFT code (2 atoms): 14 s on 32 vCPUs (AMD EPYC).", "RPBE relaxation of the crystal, with a search for lower electronic states, in the DFT code (2 atoms): 14 s on 32 vCPUs (AMD EPYC).", "r²SCAN Fermi surface, in the DFT code (2 atoms): 15 s on 16 vCPUs (Intel Xeon).", "PBEsol Fermi surface, in the DFT code (2 atoms): 7 s on 16 vCPUs (AMD EPYC).", "RPBE Fermi surface, in the DFT code (2 atoms): 5 s on 16 vCPUs (AMD EPYC).", "r²SCAN with spin–orbit coupling Fermi surface, in the DFT code (2 atoms): 7 s on 16 vCPUs (AMD EPYC).", "LAK Fermi surface, in the DFT code (2 atoms): 7 s on 16 vCPUs (AMD EPYC).", "TASK Fermi surface, in the DFT code (2 atoms): 6 s on 16 vCPUs (AMD EPYC).", "HSE06 Fermi surface, in the DFT code (2 atoms): 9 s on 16 vCPUs (AMD EPYC)."]}